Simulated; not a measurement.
{"property": "nucleation of a metal on a surface: a small cluster, flat against heaped", "metal": "In", "atoms": 6, "substrate": "bare TiC(100)", "series": ["In clusters on bare TiC(100), by the number of atoms", "Clusters of 6 atoms on bare TiC(100), by the metal", "Clusters of 6 In atoms, by the substrate"], "slab": "The slab was cut from the bulk crystal, with 4 atomic layers. The lowest 2 are held at the bulk's places. Its cell has 104 atoms. ", "method": "Plane-wave PAW DFT, with a dipole correction, a 3×3 k-mesh and 0.15 eV of Gaussian smearing, from which the energies are extrapolated to none. r²SCAN+rVV10 (cutoff 450 eV) chose the structures. RPBE (420 eV) and PBEsol (420 eV) relaxed those again wherever they give a value, with no wider search. All are on r²SCAN+rVV10's lattice. In the DFT code each final energy had a search for lower electronic states with collinear spins, which doesn't try every magnetic order. There is no spin–orbit, zero-point or thermal term, and no vibrations were calculated. The free atom is in each method's lowest state, which needn't be the real atom's.", "search": "The learned potentials PET-MAD-S v1.6.0 and PET-OMat-S v1.0.0 (with D3) and a third one relaxed 530 random, grown and altered starts, and any that split or came within 4.3 Å of its periodic image was dropped. r²SCAN+rVV10 at 450 eV on a 2×2 k-mesh shifted off Γ began to relax 22 of their low structures, and went on with 8, of which 4 had the full settings. A potential also chose some of the relaxations' steps, but every structure here ends on DFT's own forces (at most 0.06 eV/Å, or 0.08 in the other relaxed methods).", "definitions": "A cluster is heaped if an atom sits on top of others, or stands over 1.2 Å above one and clearly further from the slab, so an upright one counts. Any other is called flat, and can be tilted, puckered or even three-dimensional. Either may be a saddle. One under which a bond of the slab has parted counts apart, as reacted. Reactions, alloying and defects weren't searched for. But for their difference, the energies are of the lower of flat and heaped, and a positive binding is a gain.", "known_errors": "This method missed our own marks against measurements. In r²SCAN+rVV10, dimers' binding on metals had a median error of 47% (0.09 eV; always guessing the measured median gives 34%), too strong in 6 of 14, with the right sign in 10 of 11 changes over 0.1 eV. Lone atoms' binding, nearly all on metals, had a median error of 26% (0.53 eV; always guessing the measured median gives 15%), too strong in 21 of 26, with the right sign in 48 of 62 changes over 0.1 eV. Whether the flat cluster of six is the lower gave the observed wetting in 50 of 59 pairs, and wrongly said 'wets' in 9 and 'does not wet' in 0, while guessing that metals alone are wetted gets 50. No nitride, silica or passivated face was among these. A search of twice the effort from another seed, on 25 random pairs of this sort, ended over 0.1 eV lower for 8 of 129 structures and as much higher for 1 (by at most 1.2 eV, or 11% of that one's binding against free atoms). It found 6 forms that the first hadn't, and missed 3. With a denser mesh (and a metal one layer thicker) or a wider sheet, the binding per atom of 12 clusters of four against free atoms moved by at most 0.09 eV (2%). Heaped less flat moved by at most 0.11 eV (10% of its mean size), but for one case whose new search missed the lowest heap, by 2.0 eV.", "doubts": ["Some of these results are doubtful; see the notes after them."], "energies_eV": {"heaped less flat, for the whole cluster (positive if flat is lower)": {"r²SCAN+rVV10": 0.27, "RPBE": 0.19, "PBEsol": 0.18}, "binding per atom, against lone adatoms": {"r²SCAN+rVV10": 0.42, "RPBE": 0.29, "PBEsol": 0.46}, "binding of the last atom, against a lone adatom": {"r²SCAN+rVV10": 0.49, "RPBE": 0.37, "PBEsol": 0.48}, "binding per atom, against free atoms": {"r²SCAN+rVV10": 2.72, "RPBE": 1.93, "PBEsol": 2.74}, "binding against two clusters, of 4 and 2 atoms": {"r²SCAN+rVV10": 1.01, "RPBE": 0.89, "PBEsol": 0.94}, "binding against two clusters, of 3 and 3 atoms": {"r²SCAN+rVV10": 1.35, "RPBE": 0.96, "PBEsol": 1.23}}, "agreement_on_the_sign": {"heaped less flat, for the whole cluster (positive if flat is lower)": "all 3 methods agree", "binding per atom, against lone adatoms": "all 3 methods agree"}, "structures_in_r²SCAN+rVV10": {"surface_cell_ang": [[11.02, 0.0], [0.0, 11.02]], "flat": {"shape": "planar", "raised_atoms": 0, "distances_between_neighbours_ang": [3.0, 3.0, 3.04, 3.04, 3.15, 3.15], "each_atom's_nearest_in_the_slab_ang": ["C 2.39", "C 2.35", "C 2.35", "C 2.39", "C 2.44", "C 2.44"], "heights_over_the_clean_slab's_highest_atom_but_H_ang": [2.39, 2.33, 2.33, 2.39, 2.51, 2.51], "largest_move_of_a_slab_atom_but_H_ang": 0.07, "bader_charge_e": 1.09, "atoms'_Hirshfeld_moments_muB": [0.0, 0.0, 0.0, 0.0, 0.0, 0.0], "moment_of_the_cell_muB": 0.0, "work_function_eV": 4.64, "binding_within_the_cluster_lifted_off_and_frozen_eV": 7.86, "binding_of_that_frozen_cluster_to_the_slab_eV": 8.47, "distance_to_its_periodic_image_ang": 6.1, "atoms_from_its_middle_ang": ["In -2.15 -0.43 -0.02", "In -0.38 2.04 -0.08", "In 0.38 -2.04 -0.08", "In 2.15 0.43 -0.02", "In -2.97 3.82 0.10", "In 2.98 -3.82 0.10"], "nearest_slab_atoms_ang": ["C 0.41 -2.12 -2.43", "C -0.41 2.12 -2.43", "C -2.13 -0.43 -2.41", "C 2.13 0.43 -2.41", "C 2.96 -3.81 -2.34", "C -2.97 3.81 -2.34", "Ti 0.00 0.00 -2.56", "Ti 1.71 2.57 -2.50", "Ti -1.72 -2.57 -2.50", "Ti 2.55 -1.68 -2.52", "Ti 4.25 0.86 -2.50", "Ti -2.55 1.68 -2.52", "Ti -4.26 -0.86 -2.50", "Ti 0.83 -4.25 -2.51", "Ti -0.83 4.25 -2.51", "Ti -3.40 5.94 -2.51", "Ti 3.40 -5.94 -2.51", "Ti 5.10 -3.39 -2.51", "Ti -5.10 3.39 -2.51"]}, "heaped": {"shape": "three-dimensional", "raised_atoms": 1, "distances_between_neighbours_ang": [2.99, 2.99, 3.01, 3.05, 3.06, 3.11, 3.13, 3.16], "each_atom's_nearest_in_the_slab_ang": ["C 2.32", "Ti 4.72", "C 2.36", "C 2.33", "C 2.29", "C 2.39"], "heights_over_the_clean_slab's_highest_atom_but_H_ang": [2.37, 4.59, 2.36, 2.33, 2.27, 2.4], "largest_move_of_a_slab_atom_but_H_ang": 0.06, "bader_charge_e": 0.92, "atoms'_Hirshfeld_moments_muB": [0.0, 0.0, 0.0, 0.0, 0.0, 0.0], "moment_of_the_cell_muB": 0.0, "work_function_eV": 4.42, "binding_within_the_cluster_lifted_off_and_frozen_eV": 8.43, "binding_of_that_frozen_cluster_to_the_slab_eV": 7.62, "distance_to_its_periodic_image_ang": 4.6, "atoms_from_its_middle_ang": ["In 3.37 -0.97 -0.35", "In 1.30 -0.99 1.87", "In -3.18 0.05 -0.36", "In -0.75 -1.68 -0.39", "In 0.87 0.97 -0.45", "In -1.61 2.62 -0.32"], "nearest_slab_atoms_ang": ["C 0.92 0.91 -2.74", "C 3.48 -0.80 -2.66", "C -0.77 -1.66 -2.72", "C -3.33 0.05 -2.71", "C -1.62 2.60 -2.72", "Ti 0.51 3.05 -2.82", "Ti 3.90 -2.95 -2.83", "Ti -1.19 0.48 -2.87", "Ti 1.34 -1.24 -2.84", "Ti 3.06 1.36 -2.82", "Ti -0.35 -3.79 -2.83", "Ti -2.91 -2.10 -2.82", "Ti -2.05 4.73 -2.82", "Ti -3.76 2.19 -2.81", "Ti -5.43 -0.38 -2.82"]}}, "lone_adatom": {"binding_against_the_free_atom_eV": {"r²SCAN+rVV10": 2.3, "RPBE": 1.63, "PBEsol": 2.28}, "in_r²SCAN+rVV10": {"each_atom's_nearest_in_the_slab_ang": ["C 2.34"], "heights_over_the_clean_slab's_highest_atom_but_H_ang": [2.42], "largest_move_of_a_slab_atom_but_H_ang": 0.08, "bader_charge_e": 0.46, "atoms'_Hirshfeld_moments_muB": [0.0], "moment_of_the_cell_muB": 0.0, "work_function_eV": 4.22}}, "free_atom's_unpaired_electrons": {"r²SCAN+rVV10": 1.0, "RPBE": 1.0, "PBEsol": 1.0}, "clean_slab_in_r²SCAN+rVV10": {"work_function_eV": 4.5}, "other_runs": "Those of the lone adatom, the clean slab and the other references are in this pair's record of two atoms, and each smaller cluster's in its own.", "notes_on_the_results": {"doubts": ["With 5 and 6 In a learned potential gave a lower structure that came too near its periodic image, such as an endless chain, so a larger cell may hold a lower and longer shape."]}, "run_times": ["relaxations with a learned potential, and not DFT, 5 runs (110 atoms): 1 to 16 s each on one shared H100.", "search for a cluster's structures on the learned potential PET-MAD-S v1.6.0 (110 atoms): 478 s on 8 vCPUs (AMD EPYC).", "search for a cluster's structures on the learned potential PET-OMat-S v1.0.0 (110 atoms): 376 s on 8 vCPUs (AMD EPYC).", "r²SCAN+rVV10 points of a first look at a cluster, in the DFT code, 8 runs (110 atoms): 10 to 20 s each on one H100.", "r²SCAN+rVV10 points of a first look at a cluster (first steps chosen on PET-OMat-S v1.0.0, corrected to them), in the DFT code, 9 runs (110 atoms): 17 to 32 s each on one H100.", "r²SCAN+rVV10 points of a first look at a cluster (first steps chosen on PET-MAD-S v1.6.0, corrected to them), in the DFT code, 5 runs (110 atoms): 17 to 22 s each on one H100.", "r²SCAN+rVV10 points that relax a cluster (first steps chosen on PET-OMat-S v1.0.0, corrected to them), in the DFT code, 2 runs (110 atoms): 18 to 30 s each on one H100.", "r²SCAN+rVV10 points that relax a cluster (first steps chosen on PET-MAD-S v1.6.0, corrected to them), in the DFT code (110 atoms): 22 s on one H100.", "r²SCAN+rVV10 points that relax a cluster, with the search for lower states (first steps chosen on PET-OMat-S v1.0.0, corrected to them), in the DFT code (110 atoms): 56 s on one H100.", "r²SCAN+rVV10 points that relax a cluster, with the search for lower states (first steps chosen on PET-MAD-S v1.6.0, corrected to them), in the DFT code, 2 runs (110 atoms): 40 to 50 s each on one H100.", "r²SCAN+rVV10 points that relax a cluster, with the search for lower states, in the DFT code (110 atoms): 32 s on one H100.", "RPBE points that relax a cluster, with the search for lower states (first steps chosen on PET-MAD-S v1.6.0, corrected to them), in the DFT code (110 atoms): 41 s on one H100.", "PBEsol points that relax a cluster, with the search for lower states (first steps chosen on PET-MAD-S v1.6.0, corrected to them), in the DFT code (110 atoms): 32 s on one H100.", "r²SCAN+rVV10 single points of a cluster lifted off its slab, with the search for lower states, in the DFT code, 2 runs (6 atoms): 11 to 12 s each on one H100.", "RPBE points that relax a cluster, with the search for lower states, in the DFT code (110 atoms): 28 s on one H100.", "PBEsol points that relax a cluster, with the search for lower states, in the DFT code (110 atoms): 24 s on one H100."]}